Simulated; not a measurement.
{"formula": "YAu2(SO4)4", "space_group": "C2/m", "property": "a calculation that gave no result", "of": {"calculation": "magnetocrystalline anisotropy", "settings": {"functional": "r2SCAN", "self-consistent": false}}, "method": {"name": "magnetocrystalline anisotropy, for the crystal as relaxed in r²SCAN", "program": "dft"}, "notes": ["The remaining notes are on the crystal's structure and ground state.", "r²SCAN can choose the wrong magnetic order, or give one to a crystal that really has none."], "caution": "The crystal's structure or ground state is in some doubt; see the notes after the results.", "structure": {"cell": {"a": 8.845, "b": 8.86, "c": 8.578, "beta": 108.41}, "sites": [["Y", "2a", 0, 0, 0], ["Au", "2c", 0, 0, 0.5], ["Au", "2d", 0, 0.5, 0.5], ["S", "8j", 0.1724, 0.2509, 0.7435], ["O", "8j", 0.0238, 0.3496, 0.6801], ["O", "8j", 0.1409, 0.1581, 0.8699], ["O", "8j", 0.1873, 0.1582, 0.605], ["O", "8j", 0.1863, 0.1548, 0.1968]], "relaxed_in": "r²SCAN", "starting_structure": "a guess, made by putting other elements into another crystal's structure, and relaxing or resizing it with learned potentials"}, "ground_state": {"method": "r²SCAN", "program": "dft", "energy_above_hull_meV_per_atom": 16, "magnetic_order": "ferromagnetic", "kind_of_order_is_decided_in_this_method": false}, "notes_on_the_results": {"notes": ["The anisotropy is not settled, since second variation couldn't be solved, and self-consistent runs alone aren't made for an order of so low a symmetry. The finest k-mesh has 50 points, with a smearing of 0.05 eV.", "The remaining notes are on the crystal's structure and ground state.", "The magnetic order is undecided, since the lowest states are too close to rank with confidence.", "The gap depends on the order: in r²SCAN and on the same k-points, another state, with opposed spins and no net moment, has a gap that is 0.08 eV wider.", "Without a U, the gap in r²SCAN of a compound with moments on an open d shell can be several times too narrow."]}, "run_times": {"this_calculation": ["r²SCAN single point with force-theorem magnetic anisotropy, stopped by an error (23 atoms, 50 k-points, spin-polarised): 39 s on 16 vCPUs (AMD EPYC).", "r²SCAN single point (23 atoms, 50 k-points, spin-polarised): 19 s on 16 vCPUs (AMD EPYC).", "pymatgen, Ewald sums of magnetic dipoles: 2 s on 4 vCPUs (AMD EPYC).", "Together these used 16 vCPU-minutes."]}}